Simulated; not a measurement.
{"subject": "Diffusion of Ag along the coincidence interface of Ru(0001) with Ti-terminated TiN(111)", "series": ["Solutes and the host's own atoms diffusing along the coincidence interface of Ru(0001) with Ti-terminated TiN(111), in which the moving element changes", "Diffusion of Ag along interfaces of Ru (hcp), in which the liner or cap changes"], "method": "Plane-wave PAW r²SCAN, at a cutoff of 510 eV, with no spin–orbit coupling, zero-point energy, tunnelling or entropy. The periodic cell has 187 sites and one defect, 10.8 Å from its images. Its size is fixed, as are the atoms at its second interface, 12.9 Å away through the Ru and 9.5 Å on the other side. The perfect crystal's cell has 96 sites, and meshes that are about as dense. A learned potential proposed the defect's forms and the hops between them, some of several atoms at once, from 4.5 Å into the Ru, where heights are negative, to 1.0 Å beyond the interface. The guest wasn't tried on the sites of the TiN or inside that, where it may lie lower. An optimiser of ours then relaxed on r²SCAN's forces the forms that might be lowest, and the forms and saddles of the lowest routes, aiming at 0.03 eV/Å, on 4 k-points and with a Gaussian smearing of 0.25 eV. Those runs had no spin. It passed by those of the host's hops that the potential, corrected by the case's DFT results, put about 0.3 eV or more under their route's top. Hops in which atoms pass from site to site in a ring round the cell were left out. Each relaxed hop was traced from end to end, in steps that move no atom by more than about 1 Å, so a short one may have no points but its ends and its top. No frequencies were calculated. Each energy is a single point on 25 k-points, with a search for lower electronic states, extrapolated from a smearing of 0.15 eV. There the program solves a few k-points and interpolates to the rest, and the search's trials take a coarser mesh. The other methods are such single points on r²SCAN's deciding structures, on 25 k-points, scaled to their own volume of Ru: PBEsol (480 eV, lengths × 0.9954) and RPBE (480 eV, lengths × 1.0116). Lengths, charges and moments are r²SCAN's. A route is a chain of hops that carries Ag on without end, at least partly along the named direction, and its migration barrier is its highest point over that defect's lowest form. A guest and its vacancy or extra atom travel together, within about half the cell's width, so routes on which they part are left out. Each activation energy counts from the lowest state in its own cell, so where the interface binds the mover it can have a higher one than the crystal and still carry more. An activation energy adds the cost of forming that defect from the lowest state of Ag in the same cell, with the host's atoms taken from or given to the perfect crystal.", "known_errors": "In random cases without a gap, a second search, twice as hard and on another potential, changed the easiest direction's value by 0.03 eV on average (2% of the mean value), and by over 0.1 eV in 4 of 32, and the other direction's by 0.02 eV on average (1% of the mean value), and by over 0.1 eV in 3 of 32. In tests, mostly of metals' grain boundaries, a new search in a cell of about twice the area changed the easiest direction's value by 0.15 eV on average (8% of the mean value), and by over 0.1 eV in 7 of 12, and the other direction's by 0.13 eV on average (6% of the mean value), and by over 0.1 eV in 3 of 11. One ordered boundary or interface at 0 K isn't a real one, which is more disordered and has many routes.", "lab_check": "This sort missed its lab check, of activation energies along wires' interfaces. Differences between liners or caps were off by 0.39 eV, or 128% of their measured size. Real liners and caps are often amorphous, and ours are crystals.", "clean_interface": {"method": "r²SCAN", "surface_cells_of_wire_and_partner": [16, 13], "angle_between_their_shortest_lattice_vectors_deg": 13.9, "wire_strain_percent": 0, "partner_principal_strains_percent": [0.3, 0.3], "wire_thickness_A": 12.9, "partner_thickness_A": 9.5, "wire_atoms_in_a_full_layer": 16, "wire_atoms_added_at_the_interface": 0, "wires_outer_layers": [{"atoms": 16, "spacing_from_the_partners_first_layer_A": 2.24}], "pairs_across_the_interface": {"Ru-N": {"shortest_A": 3.45}, "Ru-Ti": {"shortest_A": 2.41, "within_3.67_A": {"pairs_per_nm2": 53.3, "mean_A": 2.99}}}, "work_of_separation_J_m2": 5.19, "work_of_parting_one_layer_within_the_wire_J_m2": 4.95, "found_by": "learned potentials' searches over translations and the number of the wire's atoms, with the lowest forms relaxed in r²SCAN. The orientation and termination were chosen, and the interface was kept sharp."}, "in_the_perfect_crystal": [{"defect": "Ag on a site", "searched": {"PET-MAD": {"starts": 5, "forms": 1}, "r²SCAN": {"forms": 1}}, "forms": [{"form": "A", "Ag": {"neighbours_A": {"Ru": [2.69, 2.7, 2.7, 2.7, 2.7, 2.7, 2.74, 2.74, 2.74, 2.74, 2.74, 2.74]}, "next_atom_beyond_those_A": 3.77, "Voronoi_volume_A3": 14.2, "from_the_nearest_Ru_site_A": 0.0, "Bader_charge_e": -0.11}, "over_the_lowest_form_eV": {"r²SCAN": 0.0}}], "lowest_form_over_the_lowest_state_of_Ag_here_eV": {"r²SCAN": 0.0, "PBEsol": 0.0, "RPBE": 0.0}}, {"defect": "Ag in place of Ru, with one Ru vacancy", "searched": {"PET-MAD": {"starts": 40, "forms": 11, "paths": 35}, "r²SCAN": {"forms": 4, "paths": 3, "further_tops_looked_at": 1}}, "forms": [{"form": "A", "Ag": {"neighbours_A": {"Ru": [2.65, 2.66, 2.69, 2.69, 2.72, 2.74, 2.74, 2.76, 2.77, 2.78, 2.78]}, "next_atom_beyond_those_A": 3.7, "Voronoi_volume_A3": 15.6, "from_the_nearest_Ru_site_A": 0.11, "Bader_charge_e": -0.11}, "emptiest_Ru_site_before_it_was_emptied": {"neighbours_A": {"Ru": [2.64, 2.64, 2.64, 2.64, 2.64, 2.64, 2.7, 2.7, 2.7, 2.7, 2.7, 2.7]}, "next_atom_beyond_those_A": 3.78, "Voronoi_volume_A3": 13.5}, "nearest_atom_to_that_site_now_A": 2.54, "Ag_to_that_A": 2.54, "over_the_lowest_form_eV": {"r²SCAN": 0.0}}, {"form": "B", "Ag": {"neighbours_A": {"Ru": [2.67, 2.67, 2.69, 2.69, 2.7, 2.71, 2.73, 2.73, 2.77, 2.78, 2.86]}, "next_atom_beyond_those_A": 3.69, "Voronoi_volume_A3": 15.5, "from_the_nearest_Ru_site_A": 0.09, "Bader_charge_e": -0.12}, "emptiest_Ru_site_before_it_was_emptied": {"neighbours_A": {"Ru": [2.64, 2.64, 2.64, 2.64, 2.64, 2.64, 2.7, 2.7, 2.7, 2.7, 2.7, 2.7]}, "next_atom_beyond_those_A": 3.78, "Voronoi_volume_A3": 13.5}, "nearest_atom_to_that_site_now_A": 2.61, "Ag_to_that_A": 2.61, "over_the_lowest_form_eV": {"r²SCAN": 0.02}}, {"form": "C", "Ag": {"neighbours_A": {"Ru": [2.69, 2.69, 2.7, 2.7, 2.7, 2.7, 2.74, 2.74, 2.74, 2.74, 2.75, 2.75]}, "next_atom_beyond_those_A": 3.77, "Voronoi_volume_A3": 14.2, "from_the_nearest_Ru_site_A": 0.0, "Bader_charge_e": -0.11}, "emptiest_Ru_site_before_it_was_emptied": {"neighbours_A": {"Ru": [2.64, 2.64, 2.64, 2.64, 2.64, 2.64, 2.7, 2.7, 2.7, 2.7, 2.7, 2.7]}, "next_atom_beyond_those_A": 3.78, "Voronoi_volume_A3": 13.5}, "nearest_atom_to_that_site_now_A": 2.61, "Ag_to_that_A": 4.68, "over_the_lowest_form_eV": {"r²SCAN": 0.35}}], "lowest_form_over_the_lowest_state_of_Ag_here_eV": {"r²SCAN": 2.43, "PBEsol": 2.66, "RPBE": 2.28}, "main_hops": [{"hop": 1, "between_forms": ["B", "B"], "atoms_that_move_A": [["Ag", 2.52]], "Ag_at_the_top": {"neighbours_A": {"Ru": [2.46, 2.51, 2.51, 2.6, 2.87, 2.87, 2.88, 2.88]}, "next_atom_beyond_those_A": 3.48, "Voronoi_volume_A3": 17.5, "Bader_charge_e": -0.04}, "top_over_its_two_ends_eV": {"r²SCAN": [1.4, 1.4]}, "top_over_the_lowest_form_eV": {"r²SCAN": 1.42}}, {"hop": 2, "between_forms": ["B", "B"], "atoms_that_move_A": [["Ru", 2.76]], "Ru_at_the_top": {"neighbours_A": {"Ru": [2.35, 2.47, 2.47, 2.79, 2.8, 2.8, 2.8], "Ag": [2.6]}, "next_atom_beyond_those_A": 3.45, "Voronoi_volume_A3": 16.8, "Bader_charge_e": 0.1}, "top_over_its_two_ends_eV": {"r²SCAN": [2.23, 2.23]}, "top_over_the_lowest_form_eV": {"r²SCAN": 2.25}}, {"hop": 3, "between_forms": ["B", "C"], "atoms_that_move_A": [["Ru", 2.63]], "Ru_at_the_top": {"neighbours_A": {"Ru": [2.4, 2.44, 2.44, 2.54, 2.8, 2.8, 2.83, 2.83]}, "next_atom_beyond_those_A": 3.46, "Voronoi_volume_A3": 16.8, "Bader_charge_e": 0.08}, "top_over_its_two_ends_eV": {"r²SCAN": [2.34, 2.01]}, "top_over_the_lowest_form_eV": {"r²SCAN": 2.36}}], "lowest_route_in_any_direction": {"hops_in_a_repeat": 5, "repeat_A": 2.7, "highest_hop": 3, "migration_barrier_eV": {"r²SCAN": 2.36, "PBEsol": 2.45, "RPBE": 2.17}}}, {"defect": "Ag as an interstitial, or on a site beside an interstitial Ru atom", "not_calculated": "The learned potential put this defect's forms, and any routes that it found, over 1 eV above another's."}], "at_the_interface": [{"defect": "Ag on a site", "searched": {"PET-MAD": {"starts": 28, "forms": 12}, "r²SCAN": {"forms": 6}}, "forms": [{"form": "A", "Ag": {"height_A": -1.0, "neighbours_A": {"Ru": [2.7, 2.7, 2.7, 2.76, 2.76, 2.76, 2.78, 2.78, 2.78], "Ti": [2.78, 2.78, 2.78]}, "next_atom_beyond_those_A": 3.3, "Voronoi_volume_A3": 14.8, "from_the_nearest_Ru_site_A": 0.12, "Bader_charge_e": -0.45}, "over_the_lowest_form_eV": {"r²SCAN": 0.0}}, {"form": "B", "Ag": {"height_A": -1.01, "neighbours_A": {"Ti": [2.7, 2.71, 2.99], "Ru": [2.71, 2.74, 2.76, 2.76, 2.76, 2.78, 2.78, 2.79, 2.83]}, "next_atom_beyond_those_A": 3.58, "Voronoi_volume_A3": 15.1, "from_the_nearest_Ru_site_A": 0.07, "Bader_charge_e": -0.5}, "over_the_lowest_form_eV": {"r²SCAN": 0.02}}, {"form": "C", "Ag": {"height_A": -1.03, "neighbours_A": {"Ti": [2.59, 2.84], "Ru": [2.68, 2.73, 2.73, 2.73, 2.76, 2.77, 2.77, 2.81, 2.82]}, "next_atom_beyond_those_A": 3.19, "Voronoi_volume_A3": 15.1, "from_the_nearest_Ru_site_A": 0.09, "Bader_charge_e": -0.44}, "over_the_lowest_form_eV": {"r²SCAN": 0.04}}], "lowest_form_over_the_lowest_state_of_Ag_here_eV": {"r²SCAN": 0.0, "PBEsol": 0.0, "RPBE": 0.0}}, {"defect": "Ag in place of Ru, with one Ru vacancy", "searched": {"PET-MAD": {"starts": 292, "forms": 262, "paths": 429}, "r²SCAN": {"forms": 16, "paths": 9, "further_tops_looked_at": 5}}, "forms": [{"form": "A", "Ag": {"height_A": -1.04, "neighbours_A": {"Ti": [2.56, 2.86], "Ru": [2.71, 2.71, 2.71, 2.74, 2.74, 2.81, 2.88, 2.93]}, "next_atom_beyond_those_A": 3.35, "Voronoi_volume_A3": 16.4, "from_the_nearest_Ru_site_A": 0.16, "Bader_charge_e": -0.51}, "emptiest_Ru_site_before_it_was_emptied": {"height_A": -1.21, "neighbours_A": {"Ti": [2.41], "Ru": [2.59, 2.59, 2.63, 2.67, 2.67, 2.68, 2.68, 2.69, 2.75]}, "next_atom_beyond_those_A": 3.48, "Voronoi_volume_A3": 14.1}, "nearest_atom_to_that_site_now_A": 2.19, "Ag_to_that_A": 2.53, "over_the_lowest_form_eV": {"r²SCAN": 0.0}}, {"form": "B", "Ag": {"height_A": -1.11, "neighbours_A": {"Ti": [2.46], "Ru": [2.65, 2.68, 2.69, 2.71, 2.75, 2.78, 2.88, 2.89]}, "next_atom_beyond_those_A": 3.25, "Voronoi_volume_A3": 16.5, "from_the_nearest_Ru_site_A": 0.26, "Bader_charge_e": -0.44}, "emptiest_Ru_site_before_it_was_emptied": {"height_A": -1.21, "neighbours_A": {"Ti": [2.41], "Ru": [2.59, 2.59, 2.63, 2.67, 2.67, 2.68, 2.68, 2.69, 2.75]}, "next_atom_beyond_those_A": 3.48, "Voronoi_volume_A3": 14.1}, "nearest_atom_to_that_site_now_A": 2.2, "Ag_to_that_A": 2.47, "over_the_lowest_form_eV": {"r²SCAN": 0.04}}, {"form": "C", "Ag": {"height_A": -1.06, "neighbours_A": {"Ti": [2.56, 2.88, 3.13], "Ru": [2.68, 2.69, 2.7, 2.73, 2.73, 2.76, 2.85, 2.94]}, "next_atom_beyond_those_A": 3.36, "Voronoi_volume_A3": 15.9, "from_the_nearest_Ru_site_A": 0.06, "Bader_charge_e": -0.49}, "emptiest_Ru_site_before_it_was_emptied": {"height_A": -1.21, "neighbours_A": {"Ti": [2.41], "Ru": [2.59, 2.59, 2.63, 2.67, 2.67, 2.68, 2.68, 2.69, 2.75]}, "next_atom_beyond_those_A": 3.48, "Voronoi_volume_A3": 14.1}, "nearest_atom_to_that_site_now_A": 2.21, "Ag_to_that_A": 2.73, "over_the_lowest_form_eV": {"r²SCAN": 0.06}}, {"form": "D", "Ag": {"height_A": -1.06, "neighbours_A": {"Ti": [2.57, 2.84, 3.17], "Ru": [2.66, 2.69, 2.69, 2.76, 2.76, 2.76, 2.77, 2.93]}, "next_atom_beyond_those_A": 3.36, "Voronoi_volume_A3": 15.9, "from_the_nearest_Ru_site_A": 0.09, "Bader_charge_e": -0.51}, "emptiest_Ru_site_before_it_was_emptied": {"height_A": -1.11, "neighbours_A": {"Ti": [2.45, 3.07, 3.12], "Ru": [2.62, 2.66, 2.67, 2.67, 2.69, 2.7, 2.72, 2.74, 2.79]}, "next_atom_beyond_those_A": 3.69, "Voronoi_volume_A3": 14.2}, "nearest_atom_to_that_site_now_A": 2.32, "Ag_to_that_A": 2.79, "over_the_lowest_form_eV": {"r²SCAN": 0.62}}, {"form": "E", "Ag": {"height_A": -1.04, "neighbours_A": {"Ti": [2.6, 2.77], "Ru": [2.68, 2.69, 2.73, 2.77, 2.85, 2.86, 2.86, 2.88]}, "next_atom_beyond_those_A": 3.33, "Voronoi_volume_A3": 17.0, "from_the_nearest_Ru_site_A": 0.2, "Bader_charge_e": -0.49}, "emptiest_Ru_site_before_it_was_emptied": {"height_A": -1.12, "neighbours_A": {"Ru": [2.64, 2.64, 2.64, 2.64, 2.64, 2.64, 2.73, 2.73, 2.73], "Ti": [2.83, 2.83, 2.83]}, "next_atom_beyond_those_A": 3.45, "Voronoi_volume_A3": 14.0}, "nearest_atom_to_that_site_now_A": 2.46, "Ag_to_that_A": 2.46, "over_the_lowest_form_eV": {"r²SCAN": 0.83}}, {"form": "F", "Ag": {"height_A": -1.07, "neighbours_A": {"Ti": [2.49, 3.12, 3.18], "Ru": [2.69, 2.71, 2.73, 2.75, 2.75, 2.76, 2.77, 2.77]}, "next_atom_beyond_those_A": 3.64, "Voronoi_volume_A3": 16.0, "from_the_nearest_Ru_site_A": 0.07, "Bader_charge_e": -0.47}, "emptiest_Ru_site_before_it_was_emptied": {"height_A": -1.1, "neighbours_A": {"Ti": [2.55, 2.86], "Ru": [2.64, 2.65, 2.65, 2.66, 2.67, 2.68, 2.73, 2.73, 2.79]}, "next_atom_beyond_those_A": 3.27, "Voronoi_volume_A3": 14.3}, "nearest_atom_to_that_site_now_A": 2.42, "Ag_to_that_A": 2.73, "over_the_lowest_form_eV": {"r²SCAN": 0.83}}, {"form": "G", "Ag": {"height_A": -1.03, "neighbours_A": {"Ti": [2.6, 2.83], "Ru": [2.7, 2.71, 2.71, 2.73, 2.74, 2.78, 2.79, 2.79, 2.84]}, "next_atom_beyond_those_A": 3.17, "Voronoi_volume_A3": 15.1, "from_the_nearest_Ru_site_A": 0.09, "Bader_charge_e": -0.43}, "emptiest_Ru_site_before_it_was_emptied": {"height_A": -1.11, "neighbours_A": {"Ti": [2.54, 2.89], "Ru": [2.63, 2.64, 2.64, 2.64, 2.66, 2.69, 2.73, 2.75, 2.8]}, "next_atom_beyond_those_A": 3.24, "Voronoi_volume_A3": 14.2}, "nearest_atom_to_that_site_now_A": 2.44, "Ag_to_that_A": 4.55, "over_the_lowest_form_eV": {"r²SCAN": 0.93}}], "lowest_form_over_the_lowest_state_of_Ag_here_eV": {"r²SCAN": 1.4, "PBEsol": 1.53, "RPBE": 1.28}, "main_hops": [{"hop": 1, "between_forms": ["D", "F"], "atoms_that_move_A": [["Ag", 2.73]], "Ag_at_the_top": {"height_A": -1.03, "neighbours_A": {"Ti": [2.43], "Ru": [2.47, 2.56, 2.62, 2.87]}, "next_atom_beyond_those_A": 3.08, "Voronoi_volume_A3": 18.3, "Bader_charge_e": -0.44}, "top_over_its_two_ends_eV": {"r²SCAN": [1.48, 1.27]}, "top_over_the_lowest_form_eV": {"r²SCAN": 2.1}}, {"hop": 2, "between_forms": ["one that isn't listed", "one that isn't listed"], "atoms_that_move_A": [["Ru", 2.95]], "Ru_at_the_top": {"height_A": -0.93, "neighbours_A": {"Ti": [2.4, 2.67], "Ru": [2.41, 2.59], "Ag": [2.59]}, "next_atom_beyond_those_A": 2.99, "Voronoi_volume_A3": 17.5, "Bader_charge_e": -0.64}, "top_over_the_lowest_form_eV": {"r²SCAN": 2.34}}, {"hop": 3, "between_forms": ["E", "G"], "atoms_that_move_A": [["Ru", 2.43]], "Ru_at_the_top": {"height_A": -0.91, "neighbours_A": {"Ti": [2.4], "Ru": [2.51, 2.52, 2.55]}, "next_atom_beyond_those_A": 2.83, "Voronoi_volume_A3": 17.5, "Bader_charge_e": -0.64, "moment_muB": 0.49}, "top_over_its_two_ends_eV": {"r²SCAN": [1.56, 1.45]}, "top_over_the_lowest_form_eV": {"r²SCAN": 2.38}}], "lowest_route_along_[2-1-10]": {"hops_in_a_repeat": 19, "repeat_A": {"[2-1-10]": 5.41, "[01-10]": 9.37}, "highest_hop": 3, "migration_barrier_eV": {"r²SCAN": 2.38, "PBEsol": 2.52, "RPBE": 2.23}}, "lowest_route_along_[01-10]": {"hops_in_a_repeat": 19, "repeat_A": {"[2-1-10]": 5.41, "[01-10]": 9.37}, "highest_hop": 3, "migration_barrier_eV": {"r²SCAN": 2.38, "PBEsol": 2.52, "RPBE": 2.23}}}, {"defect": "Ag as an interstitial, or on a site beside an interstitial Ru atom", "not_calculated": "The learned potential put this defect's forms, and any routes that it found, over 1 eV above another's."}], "result": {"in the perfect crystal": {"carried_in_r²SCAN_by": "Ag in place of Ru, with one Ru vacancy", "activation_energy_eV": {"r²SCAN": 4.79, "PBEsol": 5.11, "RPBE": 4.45}}, "along [2-1-10]": {"carried_in_r²SCAN_by": "Ag in place of Ru, with one Ru vacancy", "activation_energy_eV": {"r²SCAN": 3.79, "PBEsol": 4.05, "RPBE": 3.51}}, "along [01-10]": {"carried_in_r²SCAN_by": "Ag in place of Ru, with one Ru vacancy", "activation_energy_eV": {"r²SCAN": 3.79, "PBEsol": 4.05, "RPBE": 3.51}}, "easiest_top_over_the_lowest_state_in_the_perfect_crystal_eV": {"r²SCAN": 3.04, "PBEsol": 3.26, "RPBE": 2.79}, "easiest_direction_less_the_perfect_crystal_eV": {"r²SCAN": -1.0, "PBEsol": -1.05, "RPBE": -0.94}, "with_the_segregation_energy_counted": {"about": "That difference plus the segregation energy is the change in the activation energy of the flux of Ag, while it's dilute and in equilibrium with the perfect crystal. A strongly bound one soon fills its sites, and then gains less.", "easiest_direction_less_the_perfect_crystal_eV": {"r²SCAN": -1.75, "PBEsol": -1.85, "RPBE": -1.66}, "agreement": "The methods agree on the sign. In r²SCAN, PBEsol and RPBE that flux has a lower activation energy along the interface. They span 0.19 eV, or 10% of the largest."}, "log10_rates": {"about": "The common logarithm of (kT/h) exp(−E/kT), per second, with that activation energy as E. The prefactor is assumed, and entropies and correlation are left out, so it may be off by a few powers of ten.", "at_100_C": {"easiest direction": {"r²SCAN": -38.3, "PBEsol": -41.8, "RPBE": -34.5, "spread": 7.3}, "perfect crystal": {"r²SCAN": -51.8, "PBEsol": -56.1, "RPBE": -47.2, "spread": 8.9}}, "at_400_C": {"easiest direction": {"r²SCAN": -15.2, "PBEsol": -17.2, "RPBE": -13.1, "spread": 4.1}, "perfect crystal": {"r²SCAN": -22.7, "PBEsol": -25.1, "RPBE": -20.2, "spread": 4.9}}}}, "structures": {"of": "Ag in place of Ru, with one Ru vacancy, at the interface, relaxed in r²SCAN", "cell_A": [[10.8172, 0.0, 0.0], [-5.4086, 9.368, 0.0], [5.4086, -3.1227, 22.3658]], "interface_at_z_A": 11.18, "symbols": "N N N N N N N N N N N N N Ti Ti Ti Ti Ti Ti Ti Ti Ti Ti Ti Ti Ti Ru Ru Ru Ru Ru Ru Ru Ru Ru Ru Ru Ru Ru Ru Ru Ru Ti Ti Ti Ti Ti Ti Ti Ti Ti Ti Ti Ti Ti N N N N N N N N N N N N N Ti Ti Ti Ti Ti Ti Ti Ti Ti Ti Ti Ti Ti N N N N N N N N N N N N N Ti Ti Ti Ti Ti Ti Ti Ti Ti Ti Ti Ti Ti Ru Ru Ru Ru Ru Ru Ru Ru Ru Ru Ru Ru Ru Ru Ru Ru Ru Ru Ru Ru Ru Ru Ru Ru Ru Ru Ru Ru Ru Ru Ru Ru Ru Ru Ru Ru Ru Ru Ru Ru Ru Ru Ru Ru Ru Ru Ru Ru Ru Ru Ru Ru Ru Ru Ru Ru Ru Ru Ru Ru Ru Ru Ru Ru Ru Ru Ru Ru Ru Ru Ru Ru Ru Ru Ru Ru Ru Ru Ag", "lowest_form_A": [[9.99, 3.34, 18.35], [12.06, 1.21, 18.32], [2.09, 4.08, 18.36], [14.12, -0.96, 18.36], [4.12, 1.94, 18.35], [5.0, 4.84, 18.37], [0.02, 6.22, 18.4], [6.19, -0.24, 18.4], [7.04, 2.65, 18.37], [7.91, 5.51, 18.37], [8.33, -2.35, 18.4], [9.15, 0.51, 18.36], [11.24, -1.65, 18.35], [8.7, 2.21, 19.55], [10.82, 0.04, 19.5], [11.66, 2.86, 19.5], [12.87, -2.19, 19.55], [2.87, 0.72, 19.5], [3.78, 3.61, 19.55], [9.57, 5.0, 19.54], [4.91, -1.5, 19.53], [5.77, 1.47, 19.54], [6.65, 4.33, 19.54], [1.76, 5.74, 19.53], [7.88, -0.61, 19.53], [4.61, 6.52, 19.54], [1.18, 5.91, 21.86], [5.34, -1.08, 21.86], [3.97, 1.2, 21.75], [2.53, 3.52, 21.76], [3.86, 5.81, 21.76], [8.02, -1.2, 21.86], [6.76, 1.18, 21.76], [5.32, 3.51, 21.74], [6.6, 5.89, 21.74], [10.68, -1.15, 21.75], [9.41, 1.17, 21.76], [8.02, 3.59, 21.74], [9.32, 6.0, 21.76], [13.42, -1.06, 21.76], [12.06, 1.21, 21.77], [10.7, 3.58, 21.75], [7.53, 7.24, 12.27], [9.52, 5.1, 12.29], [5.01, -1.39, 12.34], [0.74, 2.98, 12.31], [1.66, 5.82, 12.32], [7.9, -0.77, 12.38], [2.96, 0.84, 12.28], [3.74, 3.68, 12.3], [4.6, 6.49, 12.28], [10.84, -0.02, 12.1], [5.82, 1.52, 12.28], [6.64, 4.37, 12.31], [8.68, 2.22, 12.32], [-1.65, 6.76, 13.49], [0.39, 4.62, 13.49], [1.24, 7.47, 13.52], [2.46, 2.48, 13.44], [3.32, 5.34, 13.49], [9.59, -1.17, 13.43], [4.57, 0.28, 13.48], [5.39, 3.17, 13.47], [6.27, 6.05, 13.46], [12.48, -0.42, 13.39], [7.46, 0.96, 13.46], [8.3, 3.87, 13.48], [10.38, 1.69, 13.4], [7.91, 5.55, 14.68], [9.97, 3.4, 14.68], [0.0, 6.28, 14.68], [12.04, 1.23, 14.61], [2.07, 4.12, 14.67], [2.91, 7.0, 14.69], [3.32, -0.93, 14.66], [4.14, 1.96, 14.67], [4.99, 4.85, 14.68], [11.23, -1.63, 14.63], [6.23, -0.21, 14.68], [7.05, 2.65, 14.68], [9.15, 0.51, 14.63], [9.56, 5.06, 15.92], [11.64, 2.9, 15.9], [1.66, 5.79, 15.94], [2.9, 0.75, 15.89], [3.74, 3.64, 15.91], [4.58, 6.52, 15.92], [4.98, -1.42, 15.93], [5.8, 1.47, 15.92], [6.65, 4.35, 15.92], [12.89, -2.14, 15.9], [7.9, -0.69, 15.93], [8.72, 2.17, 15.9], [10.81, 0.02, 15.88], [8.31, 3.84, 17.16], [10.39, 1.68, 17.14], [0.41, 4.57, 17.17], [12.48, -0.46, 17.14], [2.48, 2.42, 17.15], [3.33, 5.31, 17.16], [9.15, 6.73, 17.16], [4.56, 0.25, 17.17], [5.38, 3.14, 17.16], [6.25, 6.03, 17.16], [6.65, -1.91, 17.2], [7.47, 0.98, 17.16], [9.56, -1.18, 17.16], [10.68, 0.43, 1.6], [9.36, 2.76, 1.55], [8.01, 5.09, 1.52], [6.64, 7.44, 1.55], [2.59, 0.38, 1.59], [1.26, 2.76, 1.59], [-0.08, 5.09, 1.54], [-1.46, 7.41, 1.53], [5.28, 0.39, 1.54], [3.95, 2.74, 1.55], [2.61, 5.12, 1.54], [1.24, 7.44, 1.5], [7.98, 0.42, 1.54], [6.64, 2.75, 1.52], [5.3, 5.11, 1.52], [3.94, 7.46, 1.53], [9.33, -0.38, 3.66], [8.0, 1.96, 3.66], [6.65, 4.3, 3.65], [5.29, 6.64, 3.66], [1.23, -0.39, 3.68], [-0.11, 1.97, 3.68], [-1.46, 4.31, 3.65], [-2.82, 6.63, 3.64], [3.95, -0.4, 3.66], [2.6, 1.96, 3.69], [1.25, 4.31, 3.66], [-0.1, 6.64, 3.65], [6.64, -0.39, 3.65], [5.3, 1.95, 3.66], [3.95, 4.3, 3.66], [2.59, 6.65, 3.66], [8.0, 0.39, 5.83], [6.65, 2.73, 5.82], [5.3, 5.06, 5.83], [3.94, 7.4, 5.82], [10.7, 0.39, 5.8], [9.36, 2.74, 5.82], [7.99, 5.07, 5.83], [6.64, 7.4, 5.82], [2.6, 0.37, 5.8], [1.24, 2.72, 5.82], [-0.11, 5.07, 5.83], [-1.47, 7.4, 5.82], [5.3, 0.38, 5.82], [3.97, 2.71, 5.83], [2.6, 5.06, 5.83], [1.24, 7.41, 5.82], [9.39, -0.42, 7.88], [8.04, 1.97, 7.91], [6.65, 4.27, 7.96], [5.27, 6.6, 7.95], [12.01, -0.4, 7.89], [10.69, 1.89, 7.94], [9.34, 4.3, 7.93], [7.97, 6.62, 7.93], [3.95, -0.43, 7.91], [2.61, 1.9, 7.91], [1.24, 4.25, 7.92], [-0.12, 6.62, 7.93], [6.66, -0.41, 7.92], [5.33, 1.92, 7.95], [3.95, 4.24, 7.93], [2.58, 6.59, 7.95], [6.69, 2.75, 10.11], [5.27, 5.0, 10.09], [3.87, 7.34, 10.1], [9.48, 2.84, 10.11], [7.97, 5.1, 10.1], [6.51, 7.46, 10.06], [2.56, 0.28, 9.97], [1.28, 2.62, 10.0], [-0.05, 5.09, 10.06], [-1.47, 7.37, 10.07], [5.24, 0.28, 10.09], [3.99, 2.61, 10.09], [2.58, 4.96, 10.07], [1.22, 7.38, 10.06], [8.17, 0.44, 10.14]], "top_of_the_easiest_route_A": [[9.99, 3.34, 18.35], [12.06, 1.21, 18.32], [2.09, 4.08, 18.36], [14.12, -0.96, 18.36], [4.12, 1.94, 18.35], [5.0, 4.84, 18.37], [0.02, 6.22, 18.4], [6.19, -0.24, 18.4], [7.04, 2.65, 18.37], [7.91, 5.51, 18.37], [8.33, -2.35, 18.4], [9.15, 0.51, 18.36], [11.24, -1.65, 18.35], [8.7, 2.21, 19.55], [10.82, 0.04, 19.5], [11.66, 2.86, 19.5], [12.87, -2.19, 19.55], [2.87, 0.72, 19.5], [3.78, 3.61, 19.55], [9.57, 5.0, 19.54], [4.91, -1.5, 19.53], [5.77, 1.47, 19.54], [6.65, 4.33, 19.54], [1.76, 5.74, 19.53], [7.88, -0.61, 19.53], [4.61, 6.52, 19.54], [1.18, 5.91, 21.86], [5.34, -1.08, 21.86], [3.97, 1.2, 21.75], [2.53, 3.52, 21.76], [3.86, 5.81, 21.76], [8.02, -1.2, 21.86], [6.76, 1.18, 21.76], [5.32, 3.51, 21.74], [6.6, 5.89, 21.74], [10.68, -1.15, 21.75], [9.41, 1.17, 21.76], [8.02, 3.59, 21.74], [9.32, 6.0, 21.76], [13.42, -1.06, 21.76], [12.06, 1.21, 21.77], [10.7, 3.58, 21.75], [7.51, 7.19, 12.31], [9.52, 5.07, 12.28], [5.0, -1.44, 12.36], [0.74, 2.93, 12.31], [1.64, 5.79, 12.29], [7.85, -0.7, 12.34], [2.94, 0.8, 12.32], [3.75, 3.63, 12.3], [4.62, 6.4, 12.33], [10.84, -0.08, 12.32], [5.84, 1.43, 12.15], [6.65, 4.3, 12.3], [8.71, 2.15, 12.28], [-1.67, 6.72, 13.51], [0.4, 4.59, 13.47], [1.24, 7.45, 13.49], [2.46, 2.45, 13.44], [3.31, 5.31, 13.49], [9.56, -1.22, 13.45], [4.57, 0.25, 13.44], [5.4, 3.11, 13.44], [6.26, 5.99, 13.47], [12.51, -0.48, 13.46], [7.45, 0.95, 13.47], [8.3, 3.82, 13.46], [10.38, 1.65, 13.44], [7.9, 5.51, 14.68], [9.97, 3.36, 14.68], [0.0, 6.24, 14.68], [12.06, 1.21, 14.64], [2.08, 4.1, 14.66], [2.91, 6.98, 14.68], [3.31, -0.96, 14.68], [4.16, 1.93, 14.66], [4.99, 4.81, 14.69], [11.23, -1.68, 14.68], [6.22, -0.24, 14.68], [7.04, 2.62, 14.66], [9.15, 0.48, 14.66], [9.56, 5.04, 15.92], [11.64, 2.89, 15.9], [1.66, 5.78, 15.93], [2.9, 0.73, 15.9], [3.73, 3.61, 15.91], [4.58, 6.49, 15.92], [4.98, -1.44, 15.94], [5.8, 1.45, 15.92], [6.65, 4.32, 15.92], [12.9, -2.16, 15.92], [7.89, -0.71, 15.93], [8.72, 2.16, 15.91], [10.81, 0.0, 15.9], [8.31, 3.83, 17.16], [10.39, 1.68, 17.15], [0.41, 4.57, 17.17], [12.48, -0.47, 17.15], [2.48, 2.42, 17.15], [3.33, 5.3, 17.16], [9.15, 6.72, 17.16], [4.56, 0.25, 17.16], [5.39, 3.14, 17.15], [6.25, 6.02, 17.16], [6.65, -1.91, 17.2], [7.47, 0.97, 17.15], [9.56, -1.19, 17.17], [10.69, 0.45, 1.59], [9.36, 2.79, 1.55], [8.01, 5.11, 1.52], [6.64, 7.46, 1.55], [2.59, 0.4, 1.59], [1.27, 2.79, 1.59], [-0.08, 5.11, 1.53], [-1.46, 7.43, 1.53], [5.28, 0.41, 1.54], [3.95, 2.77, 1.55], [2.61, 5.13, 1.53], [1.24, 7.46, 1.51], [7.98, 0.44, 1.52], [6.64, 2.77, 1.52], [5.3, 5.13, 1.52], [3.94, 7.49, 1.54], [9.34, -0.34, 3.65], [8.0, 2.01, 3.64], [6.65, 4.34, 3.64], [5.29, 6.68, 3.64], [1.24, -0.35, 3.68], [-0.11, 2.01, 3.68], [-1.45, 4.35, 3.64], [-2.81, 6.68, 3.65], [3.95, -0.37, 3.67], [2.61, 1.99, 3.69], [1.25, 4.35, 3.67], [-0.11, 6.68, 3.66], [6.65, -0.35, 3.65], [5.3, 1.99, 3.64], [3.95, 4.34, 3.65], [2.59, 6.68, 3.64], [8.01, 0.47, 5.78], [6.65, 2.79, 5.81], [5.3, 5.12, 5.81], [3.93, 7.46, 5.81], [10.7, 0.44, 5.79], [9.35, 2.81, 5.81], [8.0, 5.13, 5.82], [6.63, 7.46, 5.81], [2.6, 0.42, 5.82], [1.25, 2.79, 5.8], [-0.1, 5.15, 5.83], [-1.47, 7.46, 5.83], [5.31, 0.43, 5.82], [3.97, 2.78, 5.82], [2.6, 5.12, 5.8], [1.24, 7.47, 5.8], [9.34, -0.32, 7.89], [8.03, 2.05, 7.92], [6.64, 4.35, 7.94], [5.25, 6.66, 7.9], [12.02, -0.36, 7.9], [10.71, 2.02, 7.87], [9.36, 4.39, 7.91], [7.95, 6.68, 7.92], [4.0, -0.35, 7.98], [2.63, 1.97, 7.9], [1.27, 4.34, 7.93], [-0.09, 6.76, 7.99], [6.69, -0.33, 7.87], [5.34, 1.96, 7.92], [3.96, 4.33, 7.93], [2.55, 6.64, 7.86], [8.05, 0.61, 10.06], [6.73, 2.82, 10.09], [5.27, 5.05, 10.11], [10.66, 0.53, 9.99], [9.5, 2.96, 10.1], [7.95, 5.14, 10.08], [6.51, 7.47, 10.07], [2.52, 0.36, 10.01], [1.3, 2.72, 9.95], [0.01, 5.25, 10.09], [-1.66, 7.4, 10.1], [5.92, -0.71, 10.27], [4.01, 2.61, 10.07], [2.63, 4.9, 10.13], [3.66, 7.48, 10.15]]}, "run_times": ["search for forms and paths on the learned potential PET-MAD, 14 runs (95 to 187 atoms): 2 to 2,377 s each on 8 vCPUs (AMD EPYC, Intel Xeon).", "search for forms and paths on the learned potential PET-MAD, 2 runs (186 to 188 atoms): 2,033 to 8,240 s each on 16 vCPUs (Intel Xeon).", "force constants on the learned potential PET-MAD, from which DFT's optimiser starts, 11 runs (186 to 187 atoms): 52 to 451 s each on 8 vCPUs (AMD EPYC, Intel Xeon).", "r²SCAN relaxations of forms, paths and saddles in the DFT code, 13 runs (186 to 187 atoms): 18 to 146 s each on one H100.", "r²SCAN single point, with a search for lower electronic states, in the DFT code, 13 runs (186 to 187 atoms): 77 to 131 s each on one H100.", "PBEsol stresses of the perfect crystal, for its lattice, in the DFT code (2 atoms): 13 s on 16 vCPUs (AMD EPYC).", "PBEsol single point, with a search for lower electronic states, in the DFT code, 6 runs (186 to 187 atoms): 42 to 76 s each on one H100.", "RPBE stresses of the perfect crystal, for its lattice, in the DFT code (2 atoms): 13 s on 16 vCPUs (AMD EPYC).", "RPBE single point, with a search for lower electronic states, in the DFT code, 6 runs (186 to 187 atoms): 46 to 84 s each on one H100.", "r²SCAN single point, with a search for lower electronic states, in the DFT code (187 atoms): 119 s on one H200.", "PBEsol single point, with a search for lower electronic states, in the DFT code (187 atoms): 71 s on one H200.", "RPBE single point, with a search for lower electronic states, in the DFT code (187 atoms): 74 s on one H200.", "r²SCAN relaxations of forms, paths and saddles in the DFT code, 7 runs (95 to 96 atoms): 205 to 790 s each on 8 vCPUs (AMD EPYC 9755).", "r²SCAN single point, with a search for lower electronic states, in the DFT code, 8 runs (95 to 96 atoms): 584 to 2,153 s each on 8 vCPUs (AMD EPYC, AMD EPYC 9755, Intel Xeon).", "PBEsol single point, with a search for lower electronic states, in the DFT code, 5 runs (95 to 96 atoms): 355 to 588 s each on 8 vCPUs (AMD EPYC, AMD EPYC 9755, Intel Xeon).", "RPBE single point, with a search for lower electronic states, in the DFT code, 5 runs (95 to 96 atoms): 338 to 776 s each on 8 vCPUs (AMD EPYC, Intel Xeon)."]}